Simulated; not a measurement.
{"property": "binding of a point defect to a dislocation", "host": "Ru", "host_structure": "hcp", "dislocation": "prismatic ⟨a⟩ edge dislocation", "burgers_vector": "1/3⟨11-20⟩, 2.69 Å long", "line": "[0001]", "glide_plane": "{1-100}", "defect": "interstitial Ru", "series": ["Interstitials at the prismatic ⟨a⟩ edge dislocation in Ru, by defect", "Interstitial Ru at the dislocations of Ru, by dislocation", "Interstitial Ru at the prismatic ⟨a⟩ edge dislocation in hcp elements, by host"], "definition": "The defect's energy in the perfect crystal less that at its best place found at the core, each over the same cell without it, so that a positive value means attraction. The defect is defined by the atoms added and removed, and may take any shape.", "cell": "A periodic cell of 648 atoms, 8.5 Å long along the line, has two straight dislocations of opposite sign. Each lies 21 Å from the nearest other, and the cell was strained to cancel its mean normal stresses across the line, which leaves shear stresses of up to 0.3 GPa. Like dislocations repeat every 37 Å on a glide plane, which makes a split or spread core narrower than a lone one. One dislocation takes the defect.", "method": "Plane-wave PAW DFT in our DFT code, at 0 K, with no vibrations or spin–orbit coupling. Every run has a cutoff of 330 eV (the middle of its fade, and below the program's default for many elements), with our DFT code's larger frozen core for Ru, and Gaussian smearing of 0.25 eV. PBEsol relaxed the structures, at its own lattice. The values in r²SCAN and RPBE are single points on those, scaled to each one's own volume. Each supercell's energy follows our DFT code's search for lower electronic states, magnetic ones included. The reference is a perfect supercell of 256 atoms with the same length along the line. Forces are under 0.02 eV/Å, with the atoms over 11 Å across the line from the defect held, on a 1×1×2 k-mesh that is shifted by a quarter step. Half-shifted meshes of 2×2×7 and 3×3×7 in the two cells, run from the same moments with no new search, change PBEsol's binding by +0.05 eV, which is added to each method's value. They also decide between places within 0.08 eV.", "search": "At the core the learned potential PET-MAD made 80 relaxations, from unlike hollows and other places and from random leaps. DFT relaxed 2 structures: the lowest of those. The perfect crystal was searched likewise, with 3 in DFT.", "known_errors": "This kind of calculation narrowly missed its check against measurements. r²SCAN gave 9 of 13 bindings within a factor of 1.5 (median error 18%), while H in Al, N in Fe, O in Ta and Ag in Al were 36 to 70% too weak. Differences between like cases had 13 of 16 signs right, but a median error of 53%, where 50% was allowed. That covers only the hosts Al, Fe, Ni, Cu, Ag, Ta and W. In a test with embedded-atom potentials, this cell bound a vacancy 27% more strongly in Mg and 57% more strongly in Zr than a cell over twice as wide. In 5 DFT repeats, a line at least half as long again changed the binding by 0.015 eV (3%) on average. In 11 random cases, a search twice as wide and from another seed changed none by over 0.03 eV (3%). On nine bindings in Al, Cu, Mo and W, eight of them in smaller cells, r²SCAN in VASP differed by 0.012 eV (2%) on average, and by at most 0.035 eV (9%). On 27 in Al, Nb and Ta it differed by 0.029 eV (4%) on average, and most for Fe, whose moments differed too: by 0.12 eV (14%) in Ta, and by 0.23 eV in Nb, where our DFT code found no binding. In 58 tests of r²SCAN, PBEsol and RPBE on small cells, these settings gave forces within 0.5% of those at 600 eV with the default cores.", "doubts": ["Some of these results are doubtful; see the notes after them."], "binding_energy_eV": {"PBEsol": 8.57, "r²SCAN": 8.31, "RPBE": 7.77}, "agreement": "All find attraction. They span 0.80 eV, or 10% of their mean size.", "structures_in_PBEsol": {"about": "Of the main states. Atoms are given in Å from the middle of the defect, with z along the line, and at the core y normal to {1-100}. The crystal's nearest neighbours are 2.66 Å apart. An interstitial's clean site is the six nearest atoms of the clean cell.", "clean_core": {"atoms_unlike_the_crystal's_by_common_neighbour_analysis_in_4.25_ang_of_line": {"bcc": 1, "other": 9}}, "at_the_core": {"ang_from_the_core's_middle": 1.7, "side": "away from the extra half-plane (stretched)", "clean_site's_Voronoi_volume_percent_over_the_crystal's": 10.8, "nearest_atoms": "5 Ru at 1.09–2.65 Å from the defect's middle", "host_atoms_that_moved_over_0.3_bonds": 2, "moment_added_to_the_cell_muB": 0.0, "atoms": ["Ru -0.01 0.00 1.09", "Ru -0.01 0.00 -1.18", "Ru 1.74 1.90 -0.05", "Ru -1.77 1.94 -0.05", "Ru 0.01 -2.65 -0.04", "Ru 2.04 0.46 2.24", "Ru -2.06 0.53 2.23", "Ru 2.04 0.45 -2.33", "Ru 1.26 -1.93 2.13", "Ru -2.06 0.53 -2.32", "Ru -1.21 -1.94 2.17", "Ru 1.26 -1.93 -2.22", "Ru -1.21 -1.94 -2.26", "Ru -0.01 2.53 2.03", "Ru -0.01 2.53 -2.12", "Ru -3.41 -0.25 -0.05", "Ru 3.42 -0.29 -0.04", "Ru -2.49 -2.70 -0.05", "Ru 2.53 -2.73 -0.04"]}, "in_the_perfect_crystal": {"nearest_atoms": "10 Ru at 0.65–2.89 Å from the defect's middle", "host_atoms_that_moved_over_0.3_bonds": 1, "moment_added_to_the_cell_muB": 0.0, "atoms": ["Ru 0.21 -0.35 -0.50", "Ru -0.45 0.82 1.13", "Ru 1.28 1.15 -1.91", "Ru 2.55 0.24 0.39", "Ru -1.63 1.00 -1.77", "Ru 1.19 -2.31 0.47", "Ru -1.60 -2.16 0.38", "Ru -0.35 -1.74 -2.11", "Ru 1.19 2.60 0.36", "Ru -0.25 -1.40 2.52", "Ru -2.97 0.21 0.37", "Ru 1.32 1.04 2.65", "Ru -1.71 2.68 0.30", "Ru 2.45 -1.38 -1.74", "Ru -1.91 1.05 2.81", "Ru -2.95 -1.39 -1.72", "Ru 2.48 -1.35 2.48", "Ru -0.23 3.33 -1.73", "Ru -0.24 0.20 -3.87"]}}, "notes_on_the_results": {"doubts": ["A self-interstitial's strain reaches much farther than those of the solutes on which the cells were tested. A dislocation with an edge component can absorb it as a step of climb, so the value is for one in each cell's length of line."]}, "run_times": ["PBEsol relaxation of the host alone in the dipole's cell, with a search for lower electronic states, in our DFT code (648 atoms): 195 s on one H200.", "a search of a defect's sites and shapes, with the learned potential PET-MAD, 2 runs (256 to 648 atoms): 927 to 1,163 s each on 16 vCPUs (AMD EPYC).", "PBEsol relaxation of the defect in the dipole's cell, with a search for lower electronic states, in our DFT code (649 atoms): 173 s on one H100.", "PBEsol relaxation of the defect in the dipole's cell, with a search for lower electronic states, in our DFT code (649 atoms): 164 s on one H200.", "PBEsol single point of the host alone in the dipole's cell, on a finer mesh, in our DFT code (648 atoms): 81 s on one H200.", "PBEsol single point of the defect in the dipole's cell, on a finer mesh, in our DFT code (649 atoms): 95 s on one H100.", "r²SCAN single point of the defect in the dipole's cell, with a search for lower electronic states, in our DFT code (649 atoms): 276 s on one H100.", "r²SCAN single point of the host alone in the dipole's cell, with a search for lower electronic states, in our DFT code (648 atoms): 259 s on one H200.", "RPBE single point of the defect in the dipole's cell, with a search for lower electronic states, in our DFT code (649 atoms): 157 s on one H100.", "RPBE single point of the host alone in the dipole's cell, with a search for lower electronic states, in our DFT code (648 atoms): 136 s on one H200.", "PBEsol relaxation of the host alone in the perfect supercell, with a search for lower electronic states, in our DFT code (256 atoms): 602 s on 16 vCPUs (AMD EPYC).", "PBEsol relaxation of the defect in the perfect supercell, with a search for lower electronic states, in our DFT code, 3 runs (257 atoms): 1,095 to 1,477 s each on 16 vCPUs (AMD EPYC).", "PBEsol single point of the host alone in the perfect supercell, on a finer mesh, in our DFT code (256 atoms): 25 s on one H200.", "PBEsol single point of the defect in the perfect supercell, on a finer mesh, in our DFT code, 3 runs (257 atoms): 30 to 35 s each on one H100.", "r²SCAN single point of the defect in the perfect supercell, with a search for lower electronic states, in our DFT code (257 atoms): 1,768 s on 16 vCPUs (AMD EPYC).", "r²SCAN single point of the host alone in the perfect supercell, with a search for lower electronic states, in our DFT code (256 atoms): 907 s on 16 vCPUs (AMD EPYC).", "RPBE single point of the defect in the perfect supercell, with a search for lower electronic states, in our DFT code (257 atoms): 906 s on 16 vCPUs (AMD EPYC).", "RPBE single point of the host alone in the perfect supercell, with a search for lower electronic states, in our DFT code (256 atoms): 582 s on 16 vCPUs (AMD EPYC)."]}